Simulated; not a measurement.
{"subject": "Diffusion of Al along the coincidence interface of Cu(111) with N-terminated TiN(111)", "series": ["Solutes and the host's own atoms diffusing along the coincidence interface of Cu(111) with N-terminated TiN(111), in which the moving element changes", "Diffusion of Al along interfaces of Cu (fcc), in which the liner or cap changes"], "method": "Plane-wave PAW r²SCAN, at a cutoff of 510 eV, with no spin–orbit coupling, zero-point energy, tunnelling or entropy. The periodic cell has 147 sites and one defect, 8.8 Å from its images. Its size is fixed, as are the atoms at its second interface, 14.0 Å away through the Cu and 8.9 Å on the other side. The perfect crystal's cell has 108 sites, and meshes that are about as dense. A learned potential proposed the defect's forms and the hops between them, some of several atoms at once, from 4.5 Å into the Cu, where heights are negative, to 1.0 Å beyond the interface. The guest wasn't tried on the sites of the TiN or inside that, where it may lie lower. An optimiser of ours then relaxed on r²SCAN's forces the forms that might be lowest, and the forms and saddles of the lowest routes, aiming at 0.03 eV/Å, on 6 k-points and with a Gaussian smearing of 0.25 eV. Those runs had no spin. It passed by those of the host's hops that the potential, corrected by the case's DFT results, put about 0.3 eV or more under their route's top. Hops in which atoms pass from site to site in a ring round the cell were left out. Each relaxed hop was traced from end to end, in steps that move no atom by more than about 1 Å, so a short one may have no points but its ends and its top. No frequencies were calculated. Each energy is a single point on 36 k-points, with a search for lower electronic states, extrapolated from a smearing of 0.15 eV. There the program solves a few k-points and interpolates to the rest, and the search's trials take a coarser mesh. The other methods are such single points on r²SCAN's deciding structures, on 36 k-points, scaled to their own volume of Cu: PBEsol (480 eV, lengths × 0.9964) and RPBE (480 eV, lengths × 1.0269). Lengths, charges and moments are r²SCAN's. A route is a chain of hops that carries Al on without end, at least partly along the named direction, and its migration barrier is its highest point over that defect's lowest form. A guest and its vacancy or extra atom travel together, within about half the cell's width, so routes on which they part are left out. Each activation energy counts from the lowest state in its own cell, so where the interface binds the mover it can have a higher one than the crystal and still carry more. An activation energy adds the cost of forming that defect from the lowest state of Al in the same cell, with the host's atoms taken from or given to the perfect crystal.", "known_errors": "In random cases without a gap, a second search, twice as hard and on another potential, changed the easiest direction's value by 0.03 eV on average (2% of the mean value), and by over 0.1 eV in 4 of 32, and the other direction's by 0.02 eV on average (1% of the mean value), and by over 0.1 eV in 3 of 32. In tests, mostly of metals' grain boundaries, a new search in a cell of about twice the area changed the easiest direction's value by 0.15 eV on average (8% of the mean value), and by over 0.1 eV in 7 of 12, and the other direction's by 0.13 eV on average (6% of the mean value), and by over 0.1 eV in 3 of 11. One ordered boundary or interface at 0 K isn't a real one, which is more disordered and has many routes.", "lab_check": "This sort missed its lab check, of activation energies along wires' interfaces. Differences between liners or caps were off by 0.39 eV, or 128% of their measured size. Real liners and caps are often amorphous, and ours are crystals.", "clean_interface": {"method": "r²SCAN", "surface_cells_of_wire_and_partner": [4, 3], "angle_between_their_shortest_lattice_vectors_deg": 30.0, "wire_strain_percent": 0, "partner_principal_strains_percent": [-2.4, -2.4], "wire_thickness_A": 14.0, "partner_thickness_A": 8.9, "wire_atoms_in_a_full_layer": 12, "wire_atoms_added_at_the_interface": 0, "wires_outer_layers": [{"atoms": 12, "spacing_from_the_partners_first_layer_A": 1.69}], "pairs_across_the_interface": {"Cu-N": {"shortest_A": 1.9, "within_2.44_A": {"pairs_per_nm2": 31.6, "mean_A": 2.13}}, "Cu-Ti": {"shortest_A": 2.81, "within_3.5_A": {"pairs_per_nm2": 27.1, "mean_A": 3.06}}}, "work_of_separation_J_m2": 2.07, "work_of_parting_one_layer_within_the_wire_J_m2": 3.47, "found_by": "learned potentials' searches over translations and the number of the wire's atoms, with the lowest forms relaxed in r²SCAN. The orientation and termination were chosen, and the interface was kept sharp."}, "in_the_perfect_crystal": [{"defect": "Al on a site", "searched": {"PET-MAD": {"starts": 5, "forms": 1}, "r²SCAN": {"forms": 1}}, "forms": [{"form": "A", "Al": {"neighbours_A": {"Cu": [2.54, 2.54, 2.54, 2.54, 2.54, 2.54, 2.54, 2.55, 2.55, 2.55, 2.55, 2.55]}, "next_atom_beyond_those_A": 3.58, "Voronoi_volume_A3": 11.7, "from_the_nearest_Cu_site_A": 0.0, "Bader_charge_e": 1.75}, "over_the_lowest_form_eV": {"r²SCAN": 0.0}}], "lowest_form_over_the_lowest_state_of_Al_here_eV": {"r²SCAN": 0.0, "PBEsol": 0.0, "RPBE": 0.0}}, {"defect": "Al in place of Cu, with one Cu vacancy", "searched": {"PET-MAD": {"starts": 20, "forms": 8, "paths": 22}, "r²SCAN": {"forms": 8, "paths": 2, "further_tops_looked_at": 5}}, "forms": [{"form": "A", "Al": {"neighbours_A": {"Cu": [2.51, 2.51, 2.51, 2.51, 2.53, 2.53, 2.57, 2.57, 2.57, 2.57, 2.6]}, "next_atom_beyond_those_A": 3.5, "Voronoi_volume_A3": 12.6, "from_the_nearest_Cu_site_A": 0.07, "Bader_charge_e": 1.7}, "emptiest_Cu_site_before_it_was_emptied": {"neighbours_A": {"Cu": [2.53, 2.53, 2.53, 2.53, 2.53, 2.53, 2.53, 2.53, 2.53, 2.53, 2.53, 2.53]}, "next_atom_beyond_those_A": 3.58, "Voronoi_volume_A3": 11.4}, "nearest_atom_to_that_site_now_A": 2.46, "Al_to_that_A": 2.46, "over_the_lowest_form_eV": {"r²SCAN": 0.0}}, {"form": "B", "Al": {"neighbours_A": {"Cu": [2.54, 2.54, 2.54, 2.54, 2.54, 2.54, 2.54, 2.54, 2.55, 2.55, 2.55, 2.55]}, "next_atom_beyond_those_A": 3.58, "Voronoi_volume_A3": 11.6, "from_the_nearest_Cu_site_A": 0.02, "Bader_charge_e": 1.77}, "emptiest_Cu_site_before_it_was_emptied": {"neighbours_A": {"Cu": [2.53, 2.53, 2.53, 2.53, 2.53, 2.53, 2.53, 2.53, 2.53, 2.53, 2.53, 2.53]}, "next_atom_beyond_those_A": 3.58, "Voronoi_volume_A3": 11.4}, "nearest_atom_to_that_site_now_A": 2.49, "Al_to_that_A": 3.56, "over_the_lowest_form_eV": {"r²SCAN": 0.02}}], "lowest_form_over_the_lowest_state_of_Al_here_eV": {"r²SCAN": 1.13, "PBEsol": 1.2, "RPBE": 0.99}, "main_hops": [{"hop": 1, "between_forms": ["A", "A"], "atoms_that_move_A": [["Al", 2.38]], "Al_at_the_top": {"neighbours_A": {"Cu": [2.35, 2.35, 2.35, 2.35, 2.73, 2.73, 2.73, 2.73]}, "next_atom_beyond_those_A": 3.31, "Voronoi_volume_A3": 14.5, "Bader_charge_e": 1.72}, "top_over_its_two_ends_eV": {"r²SCAN": [0.68, 0.68]}, "top_over_the_lowest_form_eV": {"r²SCAN": 0.68}}, {"hop": 2, "between_forms": ["A", "B"], "atoms_that_move_A": [["Cu", 2.46]], "Cu_at_the_top": {"neighbours_A": {"Cu": [2.33, 2.34, 2.35, 2.35, 2.7, 2.72, 2.74], "Al": [2.7]}, "next_atom_beyond_those_A": 3.29, "Voronoi_volume_A3": 14.4, "Bader_charge_e": 0.02}, "top_over_its_two_ends_eV": {"r²SCAN": [0.76, 0.74]}, "top_over_the_lowest_form_eV": {"r²SCAN": 0.76}}], "lowest_route_in_any_direction": {"hops_in_a_repeat": 7, "repeat_A": 2.53, "highest_hop": 2, "migration_barrier_eV": {"r²SCAN": 0.76, "PBEsol": 0.78, "RPBE": 0.65}}}, {"defect": "Al as an interstitial, or on a site beside an interstitial Cu atom", "not_calculated": "The learned potential put this defect's forms, and any routes that it found, over 1 eV above another's."}], "at_the_interface": [{"defect": "Al on a site", "searched": {"PET-MAD": {"starts": 20, "forms": 4}, "r²SCAN": {"forms": 1}}, "forms": [{"form": "A", "Al": {"height_A": -0.6, "neighbours_A": {"N": [1.95, 1.95]}, "next_atom_beyond_those_A": 2.55, "Voronoi_volume_A3": 10.7, "from_the_nearest_Cu_site_A": 0.22, "Bader_charge_e": 2.06}, "over_the_lowest_form_eV": {"r²SCAN": 0.0}}], "lowest_form_over_the_lowest_state_of_Al_here_eV": {"r²SCAN": 0.0, "PBEsol": 0.0, "RPBE": 0.0}}, {"defect": "Al in place of Cu, with one Cu vacancy", "searched": {"PET-MAD": {"starts": 96, "forms": 68, "paths": 111}, "r²SCAN": {"forms": 9, "paths": 7, "further_tops_looked_at": 1}}, "forms": [{"form": "A", "Al": {"height_A": -0.57, "neighbours_A": {"N": [1.92, 1.97]}, "next_atom_beyond_those_A": 2.49, "Voronoi_volume_A3": 11.3, "from_the_nearest_Cu_site_A": 0.28, "Bader_charge_e": 2.04}, "emptiest_Cu_site_before_it_was_emptied": {"height_A": -0.81, "neighbours_A": {"N": [2.17, 2.18]}, "next_atom_beyond_those_A": 2.51, "Voronoi_volume_A3": 10.9}, "nearest_atom_to_that_site_now_A": 2.18, "Al_to_that_A": 2.44, "over_the_lowest_form_eV": {"r²SCAN": 0.0}}, {"form": "B", "Al": {"height_A": -0.57, "neighbours_A": {"N": [1.92, 1.96]}, "next_atom_beyond_those_A": 2.49, "Voronoi_volume_A3": 11.3, "from_the_nearest_Cu_site_A": 0.28, "Bader_charge_e": 2.04}, "emptiest_Cu_site_before_it_was_emptied": {"height_A": -0.81, "neighbours_A": {"N": [2.17, 2.18]}, "next_atom_beyond_those_A": 2.51, "Voronoi_volume_A3": 10.9}, "nearest_atom_to_that_site_now_A": 2.18, "Al_to_that_A": 2.43, "over_the_lowest_form_eV": {"r²SCAN": 0.01}}, {"form": "C", "Al": {"height_A": -0.6, "neighbours_A": {"N": [1.94, 1.96]}, "next_atom_beyond_those_A": 2.5, "Voronoi_volume_A3": 11.2, "from_the_nearest_Cu_site_A": 0.22, "Bader_charge_e": 2.04}, "emptiest_Cu_site_before_it_was_emptied": {"height_A": -0.81, "neighbours_A": {"N": [2.17, 2.18]}, "next_atom_beyond_those_A": 2.51, "Voronoi_volume_A3": 10.9}, "nearest_atom_to_that_site_now_A": 2.17, "Al_to_that_A": 2.49, "over_the_lowest_form_eV": {"r²SCAN": 0.06}}, {"form": "D", "Al": {"height_A": -0.6, "neighbours_A": {"N": [1.93, 1.97]}, "next_atom_beyond_those_A": 2.51, "Voronoi_volume_A3": 11.3, "from_the_nearest_Cu_site_A": 0.21, "Bader_charge_e": 2.03}, "emptiest_Cu_site_before_it_was_emptied": {"height_A": -0.81, "neighbours_A": {"N": [2.17, 2.18]}, "next_atom_beyond_those_A": 2.51, "Voronoi_volume_A3": 10.9}, "nearest_atom_to_that_site_now_A": 2.17, "Al_to_that_A": 2.49, "over_the_lowest_form_eV": {"r²SCAN": 0.06}}, {"form": "E", "Al": {"height_A": -0.57, "neighbours_A": {"N": [1.94, 1.94]}, "next_atom_beyond_those_A": 2.5, "Voronoi_volume_A3": 10.8, "from_the_nearest_Cu_site_A": 0.29, "Bader_charge_e": 2.05}, "emptiest_Cu_site_before_it_was_emptied": {"height_A": -0.81, "neighbours_A": {"N": [2.17, 2.18]}, "next_atom_beyond_those_A": 2.51, "Voronoi_volume_A3": 10.9}, "nearest_atom_to_that_site_now_A": 2.2, "Al_to_that_A": 4.98, "over_the_lowest_form_eV": {"r²SCAN": 0.09}}], "lowest_form_over_the_lowest_state_of_Al_here_eV": {"r²SCAN": 0.11, "PBEsol": 0.28, "RPBE": 0.05}, "main_hops": [{"hop": 1, "between_forms": ["A", "D"], "atoms_that_move_A": [["Al", 2.37]], "Al_at_the_top": {"height_A": -0.95, "neighbours_A": {"N": [1.83]}, "next_atom_beyond_those_A": 2.33, "Voronoi_volume_A3": 13.5, "Bader_charge_e": 1.95}, "top_over_its_two_ends_eV": {"r²SCAN": [0.75, 0.69]}, "top_over_the_lowest_form_eV": {"r²SCAN": 0.75}}, {"hop": 2, "between_forms": ["B", "C"], "atoms_that_move_A": [["Al", 2.38]], "Al_at_the_top": {"height_A": -0.59, "neighbours_A": {"N": [1.85, 2.1], "Cu": [2.27]}, "next_atom_beyond_those_A": 2.5, "Voronoi_volume_A3": 12.8, "Bader_charge_e": 2.07}, "top_over_its_two_ends_eV": {"r²SCAN": [0.81, 0.77]}, "top_over_the_lowest_form_eV": {"r²SCAN": 0.82}}], "lowest_route_along_[-101]": {"hops_in_a_repeat": 12, "repeat_A": {"[-101]": 5.06, "[1-21]": 0.0}, "highest_hop": 2, "migration_barrier_eV": {"r²SCAN": 0.82, "PBEsol": 0.82, "RPBE": 0.72}}, "lowest_route_along_[1-21]": {"hops_in_a_repeat": 12, "repeat_A": {"[-101]": 2.53, "[1-21]": 4.38}, "highest_hop": 2, "migration_barrier_eV": {"r²SCAN": 0.82, "PBEsol": 0.82, "RPBE": 0.72}}}, {"defect": "Al as an interstitial, or on a site beside an interstitial Cu atom", "not_calculated": "The learned potential put this defect's forms, and any routes that it found, over 1 eV above another's."}], "result": {"in the perfect crystal": {"carried_in_r²SCAN_by": "Al in place of Cu, with one Cu vacancy", "activation_energy_eV": {"r²SCAN": 1.88, "PBEsol": 1.98, "RPBE": 1.64}}, "along [-101]": {"carried_in_r²SCAN_by": "Al in place of Cu, with one Cu vacancy", "activation_energy_eV": {"r²SCAN": 0.94, "PBEsol": 1.09, "RPBE": 0.76}}, "along [1-21]": {"carried_in_r²SCAN_by": "Al in place of Cu, with one Cu vacancy", "activation_energy_eV": {"r²SCAN": 0.94, "PBEsol": 1.09, "RPBE": 0.76}}, "segregation_energy_eV_negative_if_bound": {"r²SCAN": -0.5, "PBEsol": -0.63, "RPBE": -0.5}, "easiest_top_over_the_lowest_state_in_the_perfect_crystal_eV": {"r²SCAN": 0.44, "PBEsol": 0.46, "RPBE": 0.27}, "easiest_direction_less_the_perfect_crystal_eV": {"r²SCAN": -0.94, "PBEsol": -0.89, "RPBE": -0.87}, "agreement": "The methods agree on the sign. In r²SCAN, PBEsol and RPBE the activation energy is lower along the interface. They span 0.07 eV, or 7% of the largest.", "with_the_segregation_energy_counted": {"about": "That difference plus the segregation energy is the change in the activation energy of the flux of Al, while it's dilute and in equilibrium with the perfect crystal. A strongly bound one soon fills its sites, and then gains less.", "easiest_direction_less_the_perfect_crystal_eV": {"r²SCAN": -1.44, "PBEsol": -1.52, "RPBE": -1.37}, "agreement": "The methods agree on the sign. In r²SCAN, PBEsol and RPBE that flux has a lower activation energy along the interface. They span 0.15 eV, or 10% of the largest."}, "log10_rates": {"about": "The common logarithm of (kT/h) exp(−E/kT), per second, with that activation energy as E. The prefactor is assumed, and entropies and correlation are left out, so it may be off by a few powers of ten.", "at_100_C": {"easiest direction": {"r²SCAN": 0.2, "PBEsol": -1.8, "RPBE": 2.6, "spread": 4.4}, "perfect crystal": {"r²SCAN": -12.5, "PBEsol": -13.9, "RPBE": -9.3, "spread": 4.6}}, "at_400_C": {"easiest direction": {"r²SCAN": 6.1, "PBEsol": 5.0, "RPBE": 7.5, "spread": 2.5}, "perfect crystal": {"r²SCAN": -0.9, "PBEsol": -1.7, "RPBE": 0.9, "spread": 2.6}}}}, "structures": {"of": "Al in place of Cu, with one Cu vacancy, at the interface, relaxed in r²SCAN", "cell_A": [[7.5849, 4.3791, 0.0], [-7.5849, 4.3791, 0.0], [0.0, 0.0, 22.9093]], "interface_at_z_A": 11.45, "symbols": "Ti Ti Ti N N N Ti Ti Ti N N N Ti Ti Ti N N N Cu Cu Cu Cu Cu Cu Cu Cu Cu Cu Cu Cu N N N Ti Ti Ti N N N Ti Ti Ti N N N N N N Ti Ti Ti N N N Ti Ti Ti N N N N N N Ti Ti Ti N N N Ti Ti Ti N N N Cu Cu Cu Cu Cu Cu Cu Cu Cu Cu Cu Cu Cu Cu Cu Cu Cu Cu Cu Cu Cu Cu Cu Cu Cu Cu Cu Cu Cu Cu Cu Cu Cu Cu Cu Cu Cu Cu Cu Cu Cu Cu Cu Cu Cu Cu Cu Cu Cu Cu Cu Cu Cu Cu Cu Cu Cu Cu Cu Cu Cu Cu Cu Cu Cu Cu Cu Cu Cu Cu Al", "lowest_form_A": [[1.69, 2.92, 18.44], [1.68, 0.01, 18.44], [4.21, 1.46, 18.44], [-0.0, 2.92, 19.38], [5.05, 0.01, 19.52], [2.52, 1.47, 19.52], [-0.84, 7.3, 18.44], [-0.85, 4.39, 18.44], [1.68, 5.84, 18.44], [-2.53, 7.3, 19.38], [2.52, 4.38, 19.52], [-0.0, 5.84, 19.52], [4.22, 7.3, 18.44], [4.21, 4.39, 18.44], [6.73, 5.84, 18.44], [2.52, 7.3, 19.38], [7.58, 4.38, 19.52], [5.05, 5.84, 19.52], [-0.0, 2.92, 21.28], [1.27, 0.71, 21.13], [3.8, 0.76, 21.13], [2.5, 2.93, 21.13], [-2.53, 7.3, 21.28], [-1.26, 5.09, 21.13], [1.27, 5.14, 21.13], [-0.03, 7.31, 21.13], [2.52, 7.3, 21.28], [3.8, 5.09, 21.13], [6.33, 5.14, 21.13], [5.03, 7.31, 21.13], [0.02, 2.93, 12.36], [5.05, 0.0, 12.25], [2.54, 1.52, 12.2], [3.37, 0.02, 13.34], [0.84, 1.46, 13.36], [3.4, 2.93, 13.49], [1.68, 0.01, 14.65], [4.22, 1.45, 14.67], [1.67, 2.93, 14.66], [2.52, 1.47, 15.9], [0.01, 2.93, 15.88], [5.05, 0.02, 15.88], [0.84, 1.47, 17.12], [3.37, 2.93, 17.12], [3.37, 0.01, 17.12], [-2.55, 7.31, 12.41], [2.56, 4.34, 12.22], [-0.02, 5.86, 12.26], [0.84, 4.42, 13.27], [-1.69, 5.85, 13.33], [0.83, 7.3, 13.31], [-0.84, 4.39, 14.65], [1.68, 5.84, 14.64], [-0.84, 7.31, 14.66], [0.0, 5.85, 15.88], [-2.53, 7.3, 15.9], [2.52, 4.39, 15.89], [-1.68, 5.84, 17.12], [0.84, 7.3, 17.11], [0.84, 4.39, 17.12], [2.53, 7.31, 12.38], [7.58, 4.39, 12.26], [5.06, 5.85, 12.26], [5.9, 4.39, 13.33], [3.36, 5.84, 13.31], [5.89, 7.31, 13.33], [4.22, 4.4, 14.67], [6.74, 5.85, 14.65], [4.22, 7.3, 14.64], [5.05, 5.84, 15.88], [2.52, 7.31, 15.87], [7.59, 4.39, 15.88], [3.37, 5.85, 17.11], [5.89, 7.31, 17.11], [5.9, 4.39, 17.12], [1.26, 2.18, 0.32], [2.52, 0.01, 0.32], [5.05, -0.0, 0.28], [3.77, 2.19, 0.32], [2.51, 1.45, 2.39], [1.25, 3.64, 2.38], [-1.28, 3.64, 2.37], [-0.02, 1.44, 2.38], [1.24, 0.71, 4.44], [-0.02, 2.9, 4.45], [2.51, 2.9, 4.45], [3.77, 0.72, 4.45], [2.5, -0.01, 6.51], [1.25, 2.16, 6.52], [3.77, 2.16, 6.54], [5.03, -0.03, 6.49], [1.25, 3.62, 8.59], [2.5, 1.44, 8.65], [-0.04, 1.41, 8.55], [-1.3, 3.63, 8.55], [3.77, 0.68, 10.66], [1.18, 0.66, 10.64], [-0.04, 2.88, 10.48], [-1.27, 6.56, 0.32], [-0.0, 4.39, 0.32], [2.52, 4.38, 0.28], [1.24, 6.56, 0.32], [-0.01, 5.83, 2.39], [-1.28, 8.02, 2.38], [-3.81, 8.02, 2.38], [-2.54, 5.82, 2.38], [-1.28, 5.09, 4.44], [-2.55, 7.28, 4.45], [-0.02, 7.28, 4.44], [1.25, 5.09, 4.45], [-0.02, 4.35, 6.51], [-1.29, 6.54, 6.51], [1.24, 6.54, 6.51], [2.51, 4.35, 6.52], [-1.26, 7.98, 8.57], [-0.01, 5.79, 8.6], [-2.55, 5.79, 8.57], [-3.85, 8.0, 8.62], [0.03, 7.17, 10.65], [-1.22, 5.08, 10.68], [-2.55, 7.25, 10.52], [3.79, 6.56, 0.32], [5.05, 4.39, 0.32], [7.57, 4.38, 0.27], [6.3, 6.57, 0.32], [5.04, 5.83, 2.39], [3.78, 8.02, 2.38], [1.25, 8.02, 2.38], [2.51, 5.82, 2.38], [3.77, 5.09, 4.45], [2.51, 7.28, 4.44], [5.04, 7.28, 4.43], [6.3, 5.09, 4.44], [5.03, 4.35, 6.53], [3.78, 6.55, 6.5], [6.29, 6.54, 6.5], [7.56, 4.35, 6.49], [3.77, 8.0, 8.56], [5.02, 5.8, 8.61], [2.49, 5.8, 8.56], [1.23, 7.99, 8.56], [5.06, 7.27, 10.65], [6.27, 5.03, 10.65], [3.74, 5.12, 10.65], [2.5, 7.26, 10.5], [2.41, 2.97, 10.88]], "top_of_the_easiest_route_A": [[1.69, 2.92, 18.44], [1.68, 0.01, 18.44], [4.21, 1.46, 18.44], [-0.0, 2.92, 19.38], [5.05, 0.01, 19.52], [2.52, 1.47, 19.52], [-0.84, 7.3, 18.44], [-0.85, 4.39, 18.44], [1.68, 5.84, 18.44], [-2.53, 7.3, 19.38], [2.52, 4.38, 19.52], [-0.0, 5.84, 19.52], [4.22, 7.3, 18.44], [4.21, 4.39, 18.44], [6.73, 5.84, 18.44], [2.52, 7.3, 19.38], [7.58, 4.38, 19.52], [5.05, 5.84, 19.52], [-0.0, 2.92, 21.28], [1.27, 0.71, 21.13], [3.8, 0.76, 21.13], [2.5, 2.93, 21.13], [-2.53, 7.3, 21.28], [-1.26, 5.09, 21.13], [1.27, 5.14, 21.13], [-0.03, 7.31, 21.13], [2.52, 7.3, 21.28], [3.8, 5.09, 21.13], [6.33, 5.14, 21.13], [5.03, 7.31, 21.13], [0.12, 2.85, 12.27], [5.08, 0.01, 12.26], [2.54, 1.46, 12.25], [3.4, 0.0, 13.34], [0.84, 1.42, 13.47], [3.39, 2.95, 13.32], [1.7, -0.02, 14.67], [4.22, 1.46, 14.66], [1.7, 2.92, 14.66], [2.54, 1.46, 15.9], [0.01, 2.92, 15.89], [5.07, -0.0, 15.88], [0.85, 1.46, 17.12], [3.37, 2.92, 17.12], [3.38, -0.0, 17.11], [-2.52, 7.29, 12.38], [2.54, 4.4, 12.27], [-0.0, 5.82, 12.28], [0.88, 4.38, 13.33], [-1.66, 5.83, 13.36], [0.85, 7.3, 13.29], [-0.82, 4.36, 14.64], [1.7, 5.84, 14.66], [-0.83, 7.3, 14.66], [0.01, 5.83, 15.88], [-2.53, 7.29, 15.89], [2.53, 4.37, 15.89], [-1.68, 5.84, 17.11], [0.85, 7.3, 17.12], [0.85, 4.38, 17.12], [2.55, 7.3, 12.38], [7.6, 4.39, 12.27], [5.07, 5.84, 12.28], [5.92, 4.38, 13.32], [3.4, 5.85, 13.36], [5.94, 7.3, 13.29], [4.22, 4.38, 14.66], [6.75, 5.84, 14.65], [4.24, 7.3, 14.64], [5.08, 5.84, 15.87], [2.53, 7.3, 15.88], [7.59, 4.37, 15.9], [3.38, 5.84, 17.11], [5.9, 7.3, 17.12], [5.9, 4.38, 17.12], [1.23, 2.2, 0.32], [2.5, 0.03, 0.32], [5.02, 0.02, 0.27], [3.74, 2.21, 0.32], [2.46, 1.5, 2.38], [1.2, 3.69, 2.38], [-1.33, 3.69, 2.37], [-0.07, 1.49, 2.38], [1.17, 0.79, 4.44], [-0.09, 2.97, 4.45], [2.43, 2.97, 4.44], [3.7, 0.78, 4.42], [2.41, 0.07, 6.49], [1.14, 2.26, 6.54], [3.67, 2.26, 6.49], [4.93, 0.07, 6.46], [1.14, 3.71, 8.64], [2.4, 1.54, 8.6], [-0.12, 1.53, 8.65], [-1.47, 3.78, 8.48], [3.62, 0.8, 10.61], [-0.45, 3.18, 10.45], [-1.29, 6.58, 0.32], [-0.03, 4.41, 0.32], [2.49, 4.4, 0.27], [1.22, 6.59, 0.32], [-0.06, 5.88, 2.39], [-1.32, 8.07, 2.37], [-3.86, 8.06, 2.37], [-2.59, 5.87, 2.37], [-1.35, 5.16, 4.43], [-2.62, 7.35, 4.43], [-0.09, 7.36, 4.44], [1.18, 5.16, 4.44], [-0.11, 4.45, 6.52], [-1.37, 6.64, 6.51], [1.15, 6.64, 6.5], [2.4, 4.44, 6.51], [-1.39, 8.13, 8.57], [-0.14, 5.94, 8.62], [-2.69, 5.93, 8.54], [-3.94, 8.11, 8.54], [-0.1, 7.57, 10.64], [1.04, 5.21, 10.66], [-1.47, 5.33, 10.65], [-2.71, 7.41, 10.5], [3.76, 6.58, 0.32], [5.03, 4.41, 0.32], [7.55, 4.4, 0.27], [6.27, 6.59, 0.32], [4.99, 5.87, 2.39], [3.74, 8.06, 2.37], [1.2, 8.07, 2.37], [2.46, 5.87, 2.37], [3.7, 5.16, 4.44], [2.44, 7.35, 4.43], [4.97, 7.34, 4.44], [6.23, 5.16, 4.44], [4.94, 4.45, 6.5], [3.68, 6.63, 6.51], [6.2, 6.62, 6.52], [7.47, 4.46, 6.51], [3.64, 8.11, 8.54], [4.9, 5.92, 8.63], [2.37, 5.9, 8.56], [1.13, 8.12, 8.54], [4.78, 7.36, 10.69], [6.11, 5.22, 10.66], [3.51, 5.09, 10.64], [2.35, 7.38, 10.5], [1.45, 2.01, 10.87]]}, "run_times": ["search for forms and paths on the learned potential PET-MAD, 12 runs (107 to 147 atoms): 2 to 5,005 s each on 8 vCPUs (AMD EPYC, Intel Xeon).", "search for forms and paths on the learned potential PET-MAD, 2 runs (146 to 148 atoms): 779 to 8,376 s each on 16 vCPUs (AMD EPYC).", "r²SCAN relaxations of forms, paths and saddles in the DFT code, 24 runs (107 to 147 atoms): 120 to 3,484 s each on 8 vCPUs (AMD EPYC, Intel Xeon).", "r²SCAN single point, with a search for lower electronic states, in the DFT code, 15 runs (107 to 147 atoms): 37 to 62 s each on one H100.", "PBEsol stresses of the perfect crystal, for its lattice, in the DFT code (1 atoms): 4 s on 16 vCPUs (AMD EPYC).", "PBEsol single point, with a search for lower electronic states, in the DFT code, 10 runs (107 to 147 atoms): 21 to 33 s each on one H100.", "RPBE stresses of the perfect crystal, for its lattice, in the DFT code (1 atoms): 5 s on 16 vCPUs (AMD EPYC).", "RPBE single point, with a search for lower electronic states, in the DFT code, 10 runs (107 to 147 atoms): 24 to 43 s each on one H100."]}